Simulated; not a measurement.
{"material": "C2/m BiSe₂(100) on F-43m InAs(110)", "family": "junctions of semiconductors and insulators", "design": {"substrate": "InAs", "film": "BiSe2", "fit": 1}, "method": "One abrupt interface between two stoichiometric slabs in vacuum, at 0 K, with the film strained to the substrate. Indices are on the axes of each space group's standard setting. Each crystal was relaxed beforehand in r²SCAN+rVV10 in VASP. The learned potential PET-MAD ranked its faces and endings, and with D3 chose the arrangement, and but for magnetic metals and some other magnets set the film's thinning and inner displacements and each slab's far face, which DFT holds as they are. r²SCAN+rVV10 in our DFT code (PAW, 480 eV, dipole correction) relaxed up to 6 Å on each side of the interface, and the same atoms of each slab alone, for up to three pairs of endings. The values are those of the pair with the highest work of separation less the cost of its two cuts, which is the potential's less what the bare slabs gain in DFT. That pair's bare film is then compared, by its shape, with a table, made once beforehand, of the substrates that this library's calculations relaxed for the same cut of its face. Here the most like of them lies clearly above the lowest in a cell that tiles this one, of those with no more paired anions. So the film is also started from that lowest slab, strained to fit, and relaxed and run in the same way as the search's. It ends 0.26 J/m² lower, so the work of separation, the film's bare levels and the dipole are that film's. The field that carries the film's band edges to the interface in the joined cell is still fitted with the search's own film. Band edges are those of the unstrained bulk crystals in HSE06, plus any spin–orbit shift, lined up by the atoms' potentials in each slab's middle, and followed to the interface along any field there. The spin–orbit shifts of InAs and BiSe₂ are HSE06's own, on that build. They're how far the whole zone's edges move, against the mean potential, when the coupling is turned on.", "check_against_measurements": {"summary": "The valence offsets were compared with published measurements on 103 pairs, whatever face was measured, and the conduction offsets on 40, many of them derived from measured gaps. They were 0.91 and 0.93 eV off (root mean square). Half of the valence offsets were within 0.38 eV, but 19 missed by over 1 eV, and the worst by 3.9 eV. Sorted afterwards, those with a face that is said to be made neutral by a partly filled plane, or with a warning of a field, did no better than predicting no change, and those with a gap of over 6 eV were about 1.2 eV off. The work and the dipole are unchecked. About a fifth of the library was added after this comparison: most of its magnets, ordered alloys and semimetals, every crystal of over 24 atoms, and those with Pr, Nd or a noble gas.", "properties": {"valence offset": {"bar": "missed, with a mean error in a change of 0.92 eV, against a bar of 0.35 and 1.76 for predicting no change", "least_change_taken_as_resolved": "0.95 eV"}, "conduction offset": {"bar": "missed, with a mean error in a change of 0.70 eV, against a bar of 0.35 and 1.42 for predicting no change", "least_change_taken_as_resolved": "0.95 eV"}}}, "known_limit": "Our DFT code often warns that a k-mesh, which is shifted off Γ, lacks the crystal's symmetry. For 107 bulk crystals with that warning, the HSE06 gaps were within 0.1 eV of VASP's. Its effect on the slabs is untested.", "warnings": ["Nothing tests how far the two crystals would react in time, or whether this interface could be grown. Other faces, endings or oxygen contents can give very different values."], "caution": "Some of these results are doubtful; see the notes after them.", "substrate": {"formula": "InAs", "space_group": "F-43m", "lattice_lengths_A": [6.088, 6.088, 6.088], "face": "(110)", "cells_in_the_ending": 1, "outer_planes_before_relaxing": "InAs, InAs at 2.2 Å", "on_the_relaxed_bare_face": "each element's outermost atom lies at a depth of 0.0 Å for As and 0.7 Å for In", "hse06_gap_eV": 0.27, "r2scan_rvv10_gap_without_spin_orbit_coupling_eV": 0.12, "spin_orbit_coupling_included": true, "bare_ionisation_energy_eV": 5.11, "bare_electron_affinity_eV": 4.84}, "film": {"formula": "BiSe2", "space_group": "C2/m", "lattice_lengths_A": [16.756, 4.162, 12.138], "face": "(100)", "cells_in_the_ending": 1, "outer_planes_before_relaxing": "BiSe, Se at 0.7 Å, Bi at 1.3 Å, Se at 1.7 Å", "on_the_relaxed_bare_face": "each element's outermost atom lies at a depth of 0.0 Å for Se and 0.8 Å for Bi", "note": "The lattice lengths are the unstrained crystal's, and the bare levels the strained film's.", "hse06_gap_eV": 0.7, "r2scan_rvv10_gap_without_spin_orbit_coupling_eV": 1.05, "spin_orbit_coupling_included": true, "bare_ionisation_energy_eV": 5.65, "bare_electron_affinity_eV": 4.95}, "fit": "1 cell of BiSe₂(100) on 2 of InAs(110), with [010] along [1-10], in 52.4 Å² and 92 atoms; the film is strained by +3.4% and +0.3% in the plane and −1.2% along its normal", "values": {"valence_offset_eV": 0.01, "conduction_offset_eV": 0.44, "work_of_separation_J_per_m2": 0.8, "shortest_distance_across_A": 2.61, "interface_dipole_eV": 0.55, "alignment": "between types I and II, as the two valence edges are nearly level"}, "standard_errors": {}, "definitions": {"valence_offset_eV": "The film's valence edge less the substrate's.", "conduction_offset_eV": "The film's conduction edge less the substrate's.", "work_of_separation_J_per_m2": "The energy to part the interface into two relaxed slabs, with the film still strained.", "shortest_distance_across_A": "The shortest distance between an atom of the substrate and one of the film.", "interface_dipole_eV": "How far joining raises the film's levels against the substrate's, from where a common vacuum level puts them."}, "search": ["the learned potential PET-MAD, with D3's dispersion, relaxed 32 placings, and has a work of separation of 0.99 J/m² for this one, against its own bare slabs", "InAs ends, before relaxing and in one cell of its face, in InAs, InAs at 2.2 Å", "BiSe₂ ends, before relaxing and in one cell of its face, in BiSe, Se at 0.7 Å, Bi at 1.3 Å, Se at 1.7 Å"], "other_endings": [], "bonding": "shortest distance across 2.61 Å (Se–In, the film's atom first); contacts within 1.17 times their covalent radii and 0.7 Å of both atoms' shortest: Se–In 3.8 per nm² at 2.61–2.63 Å, Bi–As 3.8 per nm² at 2.81–2.90 Å", "structure": {"cell_A": [[4.305, 0.0, 0.0], [0.0, 12.175, 0.0], [0.0, 0.0, 64.0]], "symbols": "In As In As In As In As In As In As In As In As In As In As In As In As In As In As In As In As In As In As In As In As In As In As Se Bi Se Bi Se Se Se Se Bi Se Bi Se Se Bi Se Bi Se Se Se Se Bi Se Bi Se Se Bi Se Bi Se Se Se Se Bi Se Bi Se Se Bi Se Bi Se Se Se Se Bi Se Bi Se", "substrate_atoms": 44, "positions_from_the_learned_potential_A": [[0.0, 0.43, 8.11], [2.16, 1.72, 7.38], [2.16, 3.03, 9.69], [0.01, 4.55, 9.81], [0.0, 0.02, 11.97], [2.16, 1.55, 11.91], [2.15, 3.04, 14.08], [0.0, 4.57, 14.08], [4.3, 6.09, 16.24], [2.15, 1.52, 16.24], [2.15, 3.04, 18.39], [4.3, 4.57, 18.39], [0.0, 0.0, 20.54], [2.15, 1.52, 20.54], [2.15, 3.04, 22.69], [0.0, 4.57, 22.69], [0.0, 0.07, 24.78], [2.16, 1.57, 24.88], [2.19, 3.01, 27.11], [0.04, 4.53, 26.98], [4.15, 12.04, 29.08], [2.01, 1.44, 29.25], [0.0, 6.52, 8.11], [2.16, 7.81, 7.38], [2.16, 9.12, 9.69], [0.01, 10.64, 9.81], [0.0, 6.11, 11.97], [2.16, 7.64, 11.91], [2.15, 9.13, 14.08], [0.0, 10.65, 14.08], [4.3, 12.18, 16.24], [2.15, 7.61, 16.24], [2.15, 9.13, 18.39], [4.3, 10.65, 18.39], [0.0, 6.09, 20.54], [2.15, 7.61, 20.54], [2.15, 9.13, 22.69], [0.0, 10.65, 22.69], [0.01, 6.06, 24.84], [2.16, 7.58, 24.84], [2.11, 9.19, 26.91], [4.26, 10.66, 26.88], [0.07, 6.18, 28.99], [2.19, 7.75, 29.1], [2.89, 1.99, 56.62], [0.31, 10.47, 55.9], [1.1, 8.09, 55.51], [0.72, 2.54, 54.87], [2.91, 4.6, 54.67], [2.41, 10.57, 54.07], [2.96, 0.53, 53.06], [2.95, 5.73, 52.56], [0.81, 7.7, 52.2], [0.75, 2.89, 51.52], [0.78, 0.21, 50.97], [2.94, 9.42, 50.88], [0.79, 6.5, 49.73], [2.94, 3.53, 49.64], [2.94, 0.88, 49.07], [2.94, 8.14, 48.48], [0.78, 10.14, 48.14], [0.79, 3.36, 47.53], [0.79, 5.49, 46.51], [0.79, 10.88, 45.9], [2.94, 0.71, 45.55], [2.94, 7.97, 44.98], [2.94, 5.32, 44.4], [0.78, 2.35, 44.3], [2.94, 11.6, 43.16], [0.78, 8.63, 43.07], [0.79, 5.98, 42.49], [0.79, 1.07, 41.91], [2.94, 3.07, 41.57], [2.94, 8.46, 40.96], [2.94, 10.59, 39.94], [2.94, 3.81, 39.32], [0.78, 5.81, 38.98], [0.79, 0.9, 38.41], [0.78, 10.42, 37.83], [2.94, 7.46, 37.73], [0.79, 4.53, 36.59], [2.94, 1.56, 36.5], [3.01, 11.06, 35.93], [2.78, 6.2, 35.36], [0.8, 8.14, 34.57], [0.85, 1.24, 34.41], [1.52, 3.28, 33.37], [4.3, 6.85, 32.64], [2.23, 8.86, 31.68], [2.9, 4.95, 30.79], [3.43, 2.46, 31.54], [4.28, 10.77, 31.36]], "relaxed_positions_A": [[0.0, 0.43, 8.11], [2.16, 1.72, 7.38], [2.16, 3.03, 9.69], [0.01, 4.55, 9.81], [0.0, 0.02, 11.97], [2.16, 1.55, 11.91], [2.15, 3.04, 14.08], [0.0, 4.57, 14.08], [4.3, 6.09, 16.24], [2.15, 1.52, 16.24], [2.15, 3.04, 18.39], [4.3, 4.57, 18.39], [0.0, 0.0, 20.54], [2.15, 1.52, 20.54], [2.15, 3.04, 22.69], [0.0, 4.57, 22.69], [0.0, 0.07, 24.79], [2.16, 1.58, 24.89], [2.2, 3.02, 27.14], [0.05, 4.54, 26.99], [4.16, 12.03, 29.08], [2.02, 1.43, 29.26], [0.0, 6.52, 8.11], [2.16, 7.81, 7.38], [2.16, 9.12, 9.69], [0.01, 10.64, 9.81], [0.0, 6.11, 11.97], [2.16, 7.64, 11.91], [2.15, 9.13, 14.08], [0.0, 10.65, 14.08], [4.3, 12.18, 16.24], [2.15, 7.61, 16.24], [2.15, 9.13, 18.39], [4.3, 10.65, 18.39], [0.0, 6.09, 20.54], [2.15, 7.61, 20.54], [2.15, 9.13, 22.69], [0.0, 10.65, 22.69], [0.01, 6.06, 24.85], [2.16, 7.58, 24.83], [2.12, 9.17, 26.92], [4.27, 10.65, 26.88], [0.11, 6.17, 29.04], [2.22, 7.75, 29.12], [2.88, 2.0, 56.63], [0.3, 10.48, 55.91], [1.09, 8.1, 55.52], [0.71, 2.54, 54.88], [2.9, 4.6, 54.68], [2.39, 10.58, 54.09], [2.94, 0.54, 53.07], [2.94, 5.74, 52.57], [0.79, 7.7, 52.22], [0.74, 2.9, 51.53], [0.77, 0.22, 50.99], [2.92, 9.43, 50.89], [0.77, 6.5, 49.75], [2.92, 3.53, 49.66], [2.92, 0.88, 49.08], [2.92, 8.15, 48.49], [0.77, 10.15, 48.15], [0.77, 3.36, 47.55], [0.78, 5.5, 46.52], [0.77, 10.88, 45.91], [2.92, 0.71, 45.57], [2.93, 7.97, 44.99], [2.92, 5.32, 44.41], [0.77, 2.36, 44.32], [2.93, 11.61, 43.17], [0.77, 8.64, 43.08], [0.77, 5.99, 42.51], [0.77, 1.08, 41.92], [2.92, 3.08, 41.58], [2.92, 8.47, 40.97], [2.93, 10.6, 39.95], [2.92, 3.81, 39.33], [0.77, 5.82, 38.99], [0.77, 0.9, 38.42], [0.77, 10.43, 37.84], [2.92, 7.46, 37.74], [0.77, 4.54, 36.6], [2.92, 1.57, 36.51], [2.99, 11.06, 35.95], [2.75, 6.2, 35.38], [0.78, 8.14, 34.58], [0.85, 1.24, 34.42], [1.48, 3.29, 33.36], [4.31, 6.88, 32.63], [2.21, 8.86, 31.7], [2.87, 4.9, 30.75], [3.42, 2.45, 31.59], [4.28, 10.78, 31.37]], "largest_force_eV_per_A": 0.052}, "notes_on_the_results": {"warnings": ["Alone, the slab of BiSe₂ has states deep in its gap, as a face that isn't fully reconstructed does. Its bare levels, the dipole and the work may therefore be far from a real surface's, and so may the line-up where the crystals hardly bond.", "The joined cell has rearranged, moving an atom of Bi in BiSe₂ by 2.3 Å, and another search could end elsewhere.", "Alone, the slab of BiSe₂ has rearranged, moving an atom of Bi by 3.9 Å. Its bare levels are that slab's, and the work is measured against it.", "The joined cell is the search's own, and wasn't started again from the lower bare film, so it may not be the lowest. A lower one would have a higher work, and could have another line-up and dipole.", "The comparison with measurements had each search's own bare slabs and joined cell, so it doesn't test a work that is found this way.", "The comparison with measurements had no search of the whole zone, and took every spin–orbit shift from r²SCAN, so it doesn't test how the edges of InAs and BiSe₂ are found here."]}, "run_times": ["structure search with the learned potential PET-MAD and D3 (92 atoms): 204 s on 16 vCPUs (AMD EPYC).", "r²SCAN+rVV10 potentials and edges of a bulk crystal in our DFT code, 2 runs (2 to 12 atoms): 4 to 14 s each on 16 vCPUs (AMD EPYC).", "HSE06 band edges of a bulk crystal in our DFT code, 2 runs (2 to 12 atoms): 6 to 15 s each on 16 vCPUs (AMD EPYC).", "r²SCAN+rVV10 relaxation of a slab in our DFT code, 3 runs (44 to 92 atoms): 43 to 225 s each on 16 vCPUs (AMD EPYC, Intel Xeon).", "r²SCAN+rVV10 single point of a slab in our DFT code, 3 runs (44 to 92 atoms): 36 to 154 s each on 16 vCPUs (AMD EPYC, Intel Xeon).", "r²SCAN+rVV10 relaxation of the film that starts from the table's slab in our DFT code (48 atoms): 157 s on 16 vCPUs (Intel Xeon).", "r²SCAN+rVV10 single point of the film that starts from the table's slab in our DFT code (48 atoms): 59 s on 16 vCPUs (Intel Xeon).", "HSE06 band edges of InAs, at listed points and over the zone, in our DFT code (2 atoms): 9 s on 16 vCPUs (AMD EPYC).", "HSE06 band edges of InAs over the zone, without and with spin–orbit coupling, each started from r²SCAN, in our DFT code (2 atoms): 99 s on 16 vCPUs (Intel Xeon).", "HSE06 band edges of BiSe₂, at listed points and over the zone, in our DFT code (12 atoms): 23 s on 16 vCPUs (AMD EPYC).", "HSE06 band edges of BiSe₂ over the zone, without and with spin–orbit coupling, each started from r²SCAN, in our DFT code (12 atoms): 514 s on 16 vCPUs (Intel Xeon)."]}